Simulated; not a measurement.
{"series": "The Σ13 (320)[001] symmetric tilt boundary in fluorite crystals", "what_changes": "the crystal", "about": "These values are gathered from the members' own records, and the series may have further members that aren't given here. A pair of members is compared in the methods that have both. The methods disagree on it if two put it in opposite orders, each by more than any stated margin, and it's otherwise too close to tell if one is within that margin. Signs are counted likewise. A percentage is null where the mean size is within the margin. Agreement between methods doesn't show that they're right.", "quantities": [{"quantity": "the boundary's energy, in J/m²", "methods_and_checks": ["DFT at 0 K in the DFT code, on the lowest form that a search with potentials found, but for any that was set aside. r²SCAN relaxed it, and PBEsol and RPBE are single points, scaled to their own bulk volumes. The boundary has the crystal's own composition. The parted faces keep the boundary's repeat, with no larger reconstruction, and may keep part of the boundary. A larger repeat or a further search may find a weaker cut. Our energies of conducting compounds' boundaries have no lab check, as we found no usable measurement."], "members": [{"member": "CoSi2", "note": "So one of another composition may be lower. Few or none of the search's random starts led straight to this form, so a lower one may well exist. The grains are distorted even in their middles (an atom's neighbours lie up to 0.17 Å from their places), so the two boundaries interact. ", "r²SCAN": 1.078, "PBEsol": 0.995, "RPBE": 0.906}, {"member": "NiSi2", "r²SCAN": 0.961, "PBEsol": 0.916, "RPBE": 0.788}], "agreement": {"margin": 0.02, "all methods": {"on_each_member's_sign": {"agree": 2, "disagree": 0}, "on_each_pair's_order": {"agree": 1, "disagree": 0}}, "PBEsol against r²SCAN": {"on_each_member's_sign": {"agree": 2, "disagree": 0}, "on_each_pair's_order": {"agree": 1, "disagree": 0}, "mean_difference": -0.064, "mean_absolute_difference_as_percent_of_the_mean_size": 6.3, "mean_absolute_difference_in_changes_between_members_as_percent_of_their_mean_size": 32.5}, "RPBE against r²SCAN": {"on_each_member's_sign": {"agree": 2, "disagree": 0}, "on_each_pair's_order": {"agree": 1, "disagree": 0}, "mean_difference": -0.172, "mean_absolute_difference_as_percent_of_the_mean_size": 16.9, "mean_absolute_difference_in_changes_between_members_as_percent_of_their_mean_size": 0.9}}}, {"quantity": "the work of separation, in J/m²", "methods_and_checks": ["DFT at 0 K in the DFT code, on the lowest form that a search with potentials found, but for any that was set aside. r²SCAN relaxed it, and PBEsol and RPBE are single points, scaled to their own bulk volumes. The boundary has the crystal's own composition. The parted faces keep the boundary's repeat, with no larger reconstruction, and may keep part of the boundary. A larger repeat or a further search may find a weaker cut. Our energies of conducting compounds' boundaries have no lab check, as we found no usable measurement."], "members": [{"member": "CoSi2", "note": "So one of another composition may be lower. Few or none of the search's random starts led straight to this form, so a lower one may well exist. The grains are distorted even in their middles (an atom's neighbours lie up to 0.17 Å from their places), so the two boundaries interact. ", "r²SCAN": 3.01, "PBEsol": 3.16, "RPBE": 2.36}, {"member": "NiSi2", "r²SCAN": 1.84, "PBEsol": 2.1, "RPBE": 1.41}], "agreement": {"margin": 0.04, "all methods": {"on_each_member's_sign": {"agree": 2, "disagree": 0}, "on_each_pair's_order": {"agree": 1, "disagree": 0}}, "PBEsol against r²SCAN": {"on_each_member's_sign": {"agree": 2, "disagree": 0}, "on_each_pair's_order": {"agree": 1, "disagree": 0}, "mean_difference": 0.205, "mean_absolute_difference_as_percent_of_the_mean_size": 8.5, "mean_absolute_difference_in_changes_between_members_as_percent_of_their_mean_size": 9.4}, "RPBE against r²SCAN": {"on_each_member's_sign": {"agree": 2, "disagree": 0}, "on_each_pair's_order": {"agree": 1, "disagree": 0}, "mean_difference": -0.54, "mean_absolute_difference_as_percent_of_the_mean_size": 22.3, "mean_absolute_difference_in_changes_between_members_as_percent_of_their_mean_size": 18.8}}}, {"quantity": "the excess volume, in Å³/Å²", "methods_and_checks": ["DFT at 0 K in the DFT code, on the lowest form that a search with potentials found, but for any that was set aside. r²SCAN relaxed it, and PBEsol and RPBE are single points, scaled to their own bulk volumes. The boundary has the crystal's own composition. The parted faces keep the boundary's repeat, with no larger reconstruction, and may keep part of the boundary. A larger repeat or a further search may find a weaker cut. Our energies of conducting compounds' boundaries have no lab check, as we found no usable measurement."], "members": [{"member": "CoSi2", "note": "So one of another composition may be lower. Few or none of the search's random starts led straight to this form, so a lower one may well exist. The grains are distorted even in their middles (an atom's neighbours lie up to 0.17 Å from their places), so the two boundaries interact. ", "r²SCAN": -0.06}, {"member": "NiSi2", "r²SCAN": 0.32}]}]}